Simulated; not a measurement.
{"formula": "SrCeBr6", "space_group": "C2/c", "property": "effective masses", "method": {"name": "r²SCAN+rVV10 without spin–orbit coupling or phonons, as the bare bands' conductivity masses, averaged over each edge's carriers at 300 K", "program": "The DFT code and BoltzTraP2 26.3.1"}, "notes": ["The layers lie in the ab plane.", "A carrier's mass is the harmonic mean over directions.", "The distance to the next band is the least at one k-point, among the states within 0.1 eV of the edge.", "A density-of-states mass gives the effective density of states at 300 K, and can lie under the conductivity mass where a band isn't parabolic.", "Values are capped at 50 mₑ. A heavier mass is only rough, and the interpolation's noise can make it far too light.", "Coordinates of k are in the reciprocal axes of the conventional cell.", "The remaining notes are on the crystal's structure and ground state.", "r²SCAN leaves the 4f electron of trivalent Ce at the Fermi level, which can make an insulator a metal. A partly filled 4f shell has several states in r²SCAN, and a calculation can end in one that is up to 0.1 eV per atom above the lowest.", "The gap of a halide in r²SCAN+rVV10 is typically 25 to 35% too narrow, by our tests."], "caution": "Some of these results are doubtful; see the notes after them.", "structure": {"cell": {"a": 7.548, "b": 12.803, "c": 12.705, "beta": 101.76}, "sites": [["Sr", "4e", 0, 0.0812, 0.25], ["Ce", "4e", 0, 0.417, 0.25], ["Br", "8f", 0.108, 0.2627, 0.1217], ["Br", "8f", 0.1121, 0.4261, 0.627], ["Br", "8f", 0.1518, 0.0835, 0.6204]], "relaxed_in": "r²SCAN+rVV10", "starting_structure": "a guess, made by putting other elements into another crystal's structure, and relaxing or resizing it with learned potentials"}, "values": {"electron_mass_mₑ": "over 50", "electron_masses_by_direction_mₑ": {"at 2° from c": "over 50", "at 2° from the normal to the bc plane": "over 50", "along b": "over 50"}, "electron_mass_within_layers_mₑ": "over 50", "electron_density_of_states_mass_mₑ": 40, "effective_density_of_conduction_states_at_300_K_per_cm3": 6.3e+21, "conduction_bottom_at": "zone-boundary point k = (0, 1, 0)", "distance_to_the_next_conduction_band_eV": 0.0, "hole_mass_mₑ": 4.9, "hole_masses_by_direction_mₑ": {"at 12° from c": 2.1, "at 12° from the normal to the bc plane": 12, "along b": 23}, "hole_mass_within_layers_mₑ": 10, "hole_density_of_states_mass_mₑ": 6.3, "effective_density_of_valence_states_at_300_K_per_cm3": 4e+20, "valence_top_at": "zone-boundary point k = (0, 1, 0)", "distance_to_the_next_valence_band_eV": 0.01}, "ground_state": {"method": "r²SCAN+rVV10", "program": "dft", "energy_above_hull_meV_per_atom": 42, "magnetic_order": "none"}, "notes_on_the_results": {"notes": ["Electrons, whose edge lies at the zone-boundary point k = (0, 1, 0): 10000 mₑ at 2° from c, 75000 at 2° from the normal to the bc plane and 76000 along b, with a harmonic mean of 24000. Within the layers the mass runs from 63000 mₑ along a to 77000 along b, with a harmonic mean of 69000. Their density-of-states mass, with all bands and valleys, is 39.9 mₑ. Two bands meet at the edge, to within 5 meV.", "HSE06 puts the conduction bottom at Γ, so the electrons' masses may differ from these.", "The gap of these bands, 1.40 eV, is well under HSE06's with spin–orbit coupling, 2.48, so their edges may be other states than the real ones, or have other shapes.", "The conduction band may be cerium's 4f, which r²SCAN misplaces.", "The remaining notes are on the crystal's structure and ground state.", "Its Ce comes out tetravalent, with no moment, which is doubtful in a compound without N, O, F or Cl: in our tests Ce was trivalent in all 30 such compounds that had a gap and a measured structure, though most of their formulas ask for that. So the real crystal, if it exists, may have moments on Ce, and then a narrower gap or none, whatever the method's usual error."], "on_the_method": {"known_error": "We have no test on bands as narrow as its electrons' and holes', whose masses depend strongly on the functional, and whose real carriers often hop as small polarons."}}, "run_times": {"this_property": ["r²SCAN+rVV10 single point with band energies, 5 runs (16 atoms, 18 k-points): from 12 s (bands at 32 k-points) to 35 s (bands at 320 k-points) on 16 vCPUs, summing to 2.0 min.", "r²SCAN+rVV10 single point with band energies (16 atoms, 18 k-points, bands at 1 k-point): 14 s on 4 vCPUs (AMD EPYC).", "BoltzTraP2, band interpolation and Boltzmann transport (16 atoms, 23 bands, 487 irreducible k-points): 7 s on 4 vCPUs (Intel Xeon).", "Together these used 34 vCPU-minutes."]}}